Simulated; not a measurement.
{"material": "Pm-3m LaMg(110) on I4₁/amd LuVO₄(100)", "family": "metals on semiconductors and insulators", "design": {"substrate": "LuVO4", "film": "LaMg", "fit": 1}, "method": "One abrupt interface between two stoichiometric slabs in vacuum, at 0 K, with the film strained to the substrate. Indices are on the axes of each space group's standard setting. Each crystal was relaxed beforehand in r²SCAN+rVV10 in VASP. The learned potential PET-MAD ranked its faces and endings, and with D3 chose the arrangement, and but for magnetic metals and some other magnets set the film's thinning and inner displacements and each slab's far face, which DFT holds as they are. r²SCAN+rVV10 in our DFT code (PAW, 480 eV, dipole correction) relaxed up to 6 Å on each side of the interface, and the same atoms of each slab alone, for up to three pairs of endings. The values are those of the pair with the highest work of separation less the cost of its two cuts, which is the potential's less what the bare slabs gain in DFT. Band edges are those of the unstrained bulk crystals in HSE06, plus any spin–orbit shift from r²SCAN in VASP, lined up by the atoms' potentials in each slab's middle, and followed to the interface along any field there.", "check_against_measurements": {"summary": "The barriers were compared with published measurements on 249 pairs, whatever face was measured and with a pair's two barriers related by its measured gap, and were 0.45 eV off for electrons and 0.53 for holes (root mean square), with the largest misses on wide gaps. Their differences between two substrates under one metal beat predicting none, though for electrons only narrowly without the gaps of over 5 eV, but those between two metals on one substrate didn't: they were 0.44 eV off against 0.38, though 70% of those measured at 0.2 eV or more had the right sign. The works were compared with those of 62 pairs, mostly from liquid drops on ceramics or glass and then raised by 28% (the median by which the solid metals' calculated surface energies exceed their liquids' measured surface tensions), and were 0.76 J/m² too high on average, most of all on nitrides, SiC and diamond, and their differences were worse than predicting none (1.04 against 0.54 J/m²). The dipole is unchecked. Where two metals' barriers were calculated to differ by 0.65 eV or more, the measured difference was typically a third of that, so a ranking of metals is the calculation's, and may not hold in real contacts. The 25 electron barriers that were calculated at 0.6 eV or less, with 1.5 eV or more for holes, were 0.5 eV too low on average. About a fifth of the library was added after this comparison: most of its magnets, ordered alloys and semimetals, every crystal of over 24 atoms, and those with Pr, Nd or a noble gas. Eleven electron barriers with those metals, seven of them Cr's, were then 0.77 eV off, or 0.43 without Cr on BN, which was 2.2 eV too low. Three more were stopped unfinished.", "properties": {"electron barrier": {"bar": "missed, with an error in a change of substrate of 0.63 eV, against a bar of 0.40 and 1.31 for predicting no change", "least_change_taken_as_resolved": "0.65 eV"}, "hole barrier": {"bar": "missed, with an error in a change of substrate of 0.80 eV, against a bar of 0.40 and 1.71 for predicting no change", "least_change_taken_as_resolved": "0.8 eV"}}, "failed": {"a barrier's change between two metals on one substrate": "an error of 0.44 eV, against a bar of 0.40 and 0.38 for predicting no change", "work of separation": "an error in a change of 1.04 J/m², against a bar of 0.45 and 0.54 for predicting no change"}}, "known_limit": "Against measurements of liquid metals on crystals with a gap, this method's works of separation did worse than predicting no change. They are those of ideal, clean faces, and can be many times the measured ones, above all on diamond, SiC and nitrides. Where our DFT code holds a lanthanide's 4f shell in the core, it uses pslibrary's PAW files with an added f projector. That projector was set by agreement with VASP, so a repeat in VASP isn't wholly independent.", "warnings": ["The 4f electrons of Lu are held in the core, as for a trivalent atom, by pslibrary's PAW files with an added f projector that was set by agreement with VASP.", "Nothing tests how far the two crystals would react in time, or whether this interface could be grown. Other faces, endings or oxygen contents can give very different values."], "caution": "Some of these results are doubtful; see the notes after them.", "substrate": {"formula": "LuVO4", "space_group": "I4_1/amd", "lattice_lengths_A": [6.945, 6.945, 6.195], "face": "(100)", "cells_in_the_ending": 1, "outer_planes_before_relaxing": "O₂, Lu₂V₂O₄ at 1.3 Å, O₂ at 2.6 Å", "on_the_relaxed_bare_face": "each element's outermost atom lies at a depth of 0.0 Å for O, 1.2 Å for V and 1.3 Å for Lu", "hse06_gap_eV": 4.42, "r2scan_rvv10_gap_without_spin_orbit_coupling_eV": 3.26, "spin_orbit_coupling_included": true, "bare_ionisation_energy_eV": 8.71, "bare_electron_affinity_eV": 4.29}, "film": {"formula": "LaMg", "space_group": "Pm-3m", "lattice_lengths_A": [3.963, 3.963, 3.963], "face": "(110)", "cells_in_the_ending": 1, "outer_planes_before_relaxing": "LaMg, LaMg at 2.8 Å", "on_the_relaxed_bare_face": "each element's outermost atom lies at a depth of 0.0 Å for Mg and 0.1 Å for La", "note": "The lattice lengths are the unstrained crystal's, and the bare levels the strained film's.", "bare_work_function_eV": 3.39}, "fit": "6 cells of LaMg(110) on 3 of LuVO₄(100), with [1-11] along [010], in 129.1 Å² and 276 atoms; the film is strained by +1.2% and −4.3% in the plane and +1.3% along its normal", "values": {"electron_barrier_eV": 0.38, "hole_barrier_eV": 4.04, "work_of_separation_J_per_m2": 1.6, "shortest_distance_across_A": 2.04, "interface_dipole_eV": -1.28}, "standard_errors": {"electron_barrier_eV": 0.2, "hole_barrier_eV": 0.2, "interface_dipole_eV": 0.2}, "definitions": {"electron_barrier_eV": "The substrate's conduction edge less the Fermi level.", "hole_barrier_eV": "The Fermi level less the substrate's valence edge.", "work_of_separation_J_per_m2": "The energy to part the interface into two relaxed slabs, with the film still strained.", "shortest_distance_across_A": "The shortest distance between an atom of the substrate and one of the film.", "interface_dipole_eV": "How far joining raises the film's levels against the substrate's, from where a common vacuum level puts them.", "standard_errors": "Rough allowances for tied endings, a field in a slab, charge in r²SCAN's bands or a semimetal's gap on the k-mesh. They aren't statistical, and leave out the method's own error."}, "search": ["the learned potential PET-MAD, with D3's dispersion, relaxed 32 placings, and has a work of separation of 1.59 J/m² for this one", "LuVO₄ ends, before relaxing and in one cell of its face, in O₂, Lu₂V₂O₄ at 1.3 Å, O₂ at 2.6 Å", "LaMg ends, before relaxing and in one cell of its face, in LaMg, LaMg at 2.8 Å"], "other_endings": [], "bonding": "shortest distance across 2.04 Å (Mg–O, the film's atom first); contacts within 1.17 times their covalent radii and 0.7 Å of both atoms' shortest: Mg–O 6.2 per nm² at 2.04–2.38 Å, La–O 10.8 per nm² at 2.37–2.69 Å, La–V 2.3 per nm² at 2.90–3.09 Å, Mg–Lu 0.8 per nm² at 3.76 Å", "structure": {"cell_A": [[0.0, 6.945, 0.0], [-18.585, 0.0, 0.0], [0.0, 0.0, 46.08]], "symbols": "O O Lu Lu V V O O O O O O O O Lu Lu V V O O O O O O O O Lu Lu V V O O O O O O O O Lu Lu V V O O O O O O O O Lu Lu V V O O O O O O O O Lu Lu V V O O O O O O O O Lu Lu V V O O O O O O O O Lu Lu V V O O O O O O O O Lu Lu V V O O O O O O O O Lu Lu V V O O O O O O O O Lu Lu V V O O O O O O O O Lu Lu V V O O O O O O O O Lu Lu V V O O O O O O O O Lu Lu V V O O O O O O O O Lu Lu V V O O O O O O O O Lu Lu V V O O O O O O O O Lu Lu V V O O O O O O O O Lu Lu V V O O O O O O La Mg La Mg La Mg La Mg La Mg La Mg La Mg La Mg La Mg La Mg La Mg La Mg La Mg La Mg La Mg La Mg La Mg La Mg La Mg La Mg La Mg La Mg La Mg La Mg La Mg La Mg La Mg La Mg La Mg La Mg", "substrate_atoms": 216, "positions_from_the_learned_potential_A": [[-7.38, 3.47, 6.63], [-6.55, 0.0, 6.63], [-10.86, 6.94, 7.97], [-9.26, 3.47, 7.97], [-12.41, 3.47, 7.81], [-7.71, 6.94, 7.81], [-11.27, 2.18, 7.76], [-8.86, 1.29, 7.77], [-11.26, 4.76, 7.76], [-8.86, 5.65, 7.76], [-6.68, 6.94, 9.2], [-7.25, 3.47, 9.19], [-10.39, 6.94, 10.09], [-9.73, 3.47, 10.09], [-7.72, 3.47, 11.37], [-12.41, 0.0, 11.37], [-9.3, 6.94, 11.4], [-10.83, 3.47, 11.4], [-8.22, 5.64, 11.4], [-11.92, 4.78, 11.4], [-8.21, 1.3, 11.4], [-11.91, 2.17, 11.4], [-9.75, 3.47, 12.71], [-10.39, 0.0, 12.71], [-7.29, 3.47, 13.56], [-6.65, 6.95, 13.56], [-10.84, 0.0, 14.87], [-9.29, 3.47, 14.87], [-12.39, 3.47, 14.87], [-7.74, 0.0, 14.87], [-11.29, 2.16, 14.87], [-8.84, 1.31, 14.87], [-11.29, 4.78, 14.87], [-8.84, 5.64, 14.87], [-6.65, 0.0, 16.18], [-7.29, 3.47, 16.18], [-10.39, 0.0, 17.03], [-9.75, 3.47, 17.03], [-7.74, 3.47, 18.34], [-12.39, 0.0, 18.34], [-9.29, 0.0, 18.34], [-10.84, 3.47, 18.34], [-8.2, 5.64, 18.34], [-11.94, 4.78, 18.34], [-8.2, 1.31, 18.34], [-11.94, 2.16, 18.34], [-9.75, 3.47, 19.65], [-10.39, 0.0, 19.65], [-7.29, 3.47, 20.51], [-6.65, 6.95, 20.51], [-10.83, 0.02, 21.79], [-9.3, 3.49, 21.8], [-12.37, 3.48, 21.79], [-7.74, 0.0, 21.81], [-11.28, 2.19, 21.81], [-8.8, 1.33, 21.85], [-11.31, 4.8, 21.85], [-8.85, 5.66, 21.83], [-6.68, 6.89, 23.16], [-7.25, 3.58, 23.17], [-10.43, 0.2, 24.01], [-9.74, 3.48, 24.09], [-7.87, 3.74, 25.25], [-12.3, 0.23, 25.25], [-9.21, 0.49, 25.2], [-10.88, 3.77, 25.39], [-8.26, 5.91, 25.51], [-12.01, 5.04, 25.32], [-7.81, 1.56, 25.31], [-12.07, 2.43, 25.63], [-9.66, 3.73, 26.82], [-10.4, 0.69, 26.61], [-1.19, 3.47, 6.63], [-0.35, 0.0, 6.63], [-4.67, 6.94, 7.97], [-3.07, 3.47, 7.97], [-6.22, 3.47, 7.81], [-1.52, 6.94, 7.81], [-5.07, 2.18, 7.76], [-2.67, 1.29, 7.77], [-5.07, 4.76, 7.76], [-2.66, 5.65, 7.76], [-0.48, 6.94, 9.2], [-1.06, 3.47, 9.19], [-4.2, 6.94, 10.09], [-3.54, 3.47, 10.09], [-1.52, 3.47, 11.37], [-6.21, 0.0, 11.37], [-3.11, 6.94, 11.4], [-4.63, 3.47, 11.4], [-2.02, 5.64, 11.4], [-5.72, 4.78, 11.4], [-2.02, 1.3, 11.4], [-5.72, 2.17, 11.4], [-3.55, 3.47, 12.71], [-4.19, 0.0, 12.71], [-1.1, 3.47, 13.56], [-0.45, 6.95, 13.56], [-4.65, 0.0, 14.87], [-3.1, 3.47, 14.87], [-6.19, 3.47, 14.87], [-1.55, 0.0, 14.87], [-5.1, 2.16, 14.87], [-2.64, 1.31, 14.87], [-5.1, 4.78, 14.87], [-2.64, 5.64, 14.87], [-0.45, 0.0, 16.18], [-1.1, 3.47, 16.18], [-4.19, 0.0, 17.03], [-3.55, 3.47, 17.03], [-1.55, 3.47, 18.34], [-6.19, 0.0, 18.34], [-3.1, 0.0, 18.34], [-4.65, 3.47, 18.34], [-2.0, 5.64, 18.34], [-5.74, 4.78, 18.34], [-2.0, 1.31, 18.34], [-5.74, 2.16, 18.34], [-3.55, 3.47, 19.65], [-4.19, 0.0, 19.65], [-1.1, 3.47, 20.51], [-0.45, 6.95, 20.51], [-4.64, 6.93, 21.81], [-3.11, 3.47, 21.8], [-6.2, 3.48, 21.82], [-1.56, 0.0, 21.8], [-5.13, 2.15, 21.91], [-2.66, 1.3, 21.87], [-5.09, 4.76, 21.8], [-2.63, 5.64, 21.81], [-0.5, 6.94, 23.16], [-1.06, 3.49, 23.11], [-4.24, 6.66, 24.07], [-3.47, 3.49, 24.08], [-1.46, 3.45, 25.19], [-6.19, 6.88, 25.27], [-3.14, 6.9, 25.36], [-4.53, 3.34, 25.43], [-1.85, 5.62, 25.51], [-5.84, 4.58, 25.67], [-2.01, 1.32, 25.68], [-4.94, 1.7, 25.83], [-3.35, 3.7, 26.81], [-3.87, 6.42, 26.97], [-13.58, 3.47, 6.63], [-12.74, 0.0, 6.63], [-17.06, 6.94, 7.97], [-15.46, 3.47, 7.97], [-0.02, 3.47, 7.81], [-13.91, 6.94, 7.81], [-17.46, 2.18, 7.76], [-15.06, 1.29, 7.77], [-17.46, 4.76, 7.76], [-15.05, 5.65, 7.76], [-12.87, 6.94, 9.2], [-13.45, 3.47, 9.19], [-16.59, 6.94, 10.09], [-15.93, 3.47, 10.09], [-13.91, 3.47, 11.37], [-0.02, 0.0, 11.37], [-15.5, 6.94, 11.4], [-17.02, 3.47, 11.4], [-14.41, 5.64, 11.4], [-18.11, 4.78, 11.4], [-14.41, 1.3, 11.4], [-18.11, 2.17, 11.4], [-15.94, 3.47, 12.71], [-16.58, 0.0, 12.71], [-13.48, 3.47, 13.56], [-12.84, 6.95, 13.56], [-17.04, 0.0, 14.87], [-15.49, 3.47, 14.87], [0.0, 3.47, 14.87], [-13.94, 0.0, 14.87], [-17.49, 2.16, 14.87], [-15.03, 1.31, 14.87], [-17.49, 4.78, 14.87], [-15.03, 5.64, 14.87], [-12.84, 0.0, 16.18], [-13.48, 3.47, 16.18], [-16.58, 0.0, 17.03], [-15.94, 3.47, 17.03], [-13.94, 3.47, 18.34], [0.0, 0.0, 18.34], [-15.49, 0.0, 18.34], [-17.04, 3.47, 18.34], [-14.39, 5.64, 18.34], [-18.13, 4.78, 18.34], [-14.39, 1.31, 18.34], [-18.13, 2.16, 18.34], [-15.94, 3.47, 19.65], [-16.58, 0.0, 19.65], [-13.48, 3.47, 20.51], [-12.84, 6.95, 20.51], [-17.02, 6.94, 21.79], [-15.48, 3.48, 21.76], [-18.57, 3.48, 21.78], [-13.94, 0.01, 21.81], [-17.5, 2.16, 21.83], [-15.04, 1.3, 21.81], [-17.48, 4.78, 21.81], [-15.01, 5.64, 21.85], [-12.92, 0.07, 23.19], [-13.45, 3.45, 23.12], [-16.62, 6.89, 24.07], [-15.9, 3.42, 23.98], [-13.96, 3.49, 25.18], [-0.03, 6.9, 25.23], [-15.54, 6.9, 25.4], [-16.99, 3.38, 25.29], [-14.57, 5.49, 25.76], [-18.01, 4.75, 25.45], [-14.36, 1.26, 25.6], [-18.15, 2.11, 25.27], [-15.84, 3.2, 26.64], [-16.6, 0.13, 26.88], [-5.96, 4.67, 39.45], [-5.96, 1.2, 39.44], [-4.41, 0.04, 36.71], [-7.51, 5.83, 36.72], [-5.96, 4.67, 33.88], [-5.96, 1.2, 33.88], [-4.48, 6.52, 31.2], [-7.66, 5.5, 30.92], [-5.38, 4.82, 28.18], [-6.36, 1.04, 28.66], [-9.06, 0.04, 39.45], [-9.06, 3.51, 39.44], [-7.51, 2.36, 36.71], [-10.6, 1.2, 36.72], [-9.06, 0.04, 33.88], [-9.06, 3.51, 33.88], [-7.8, 2.02, 31.26], [-10.77, 0.64, 30.93], [-9.17, 6.1, 27.89], [-8.51, 3.04, 28.43], [-15.26, 4.67, 39.45], [-15.25, 1.2, 39.44], [-13.7, 0.04, 36.71], [-16.8, 5.83, 36.72], [-15.26, 4.67, 33.88], [-15.26, 1.2, 33.88], [-14.14, 0.28, 30.95], [-16.98, 5.31, 31.2], [-15.47, 5.03, 28.09], [-15.21, 1.58, 27.75], [-12.16, 2.35, 39.45], [-12.16, 5.83, 39.44], [-10.61, 4.67, 36.71], [-13.7, 3.51, 36.72], [-12.16, 2.35, 33.88], [-12.16, 5.83, 33.88], [-10.74, 4.21, 31.2], [-13.93, 3.7, 30.84], [-11.62, 2.37, 28.06], [-12.38, 5.81, 28.78], [-18.35, 0.04, 39.45], [-18.35, 3.51, 39.44], [-16.8, 2.36, 36.71], [-1.31, 1.2, 36.72], [-18.35, 0.04, 33.88], [-18.35, 3.51, 33.88], [-16.84, 1.95, 31.05], [-1.58, 1.28, 31.1], [-18.1, 0.19, 28.86], [-18.58, 3.51, 28.71], [-2.87, 2.35, 39.45], [-2.86, 5.83, 39.44], [-1.31, 4.67, 36.71], [-4.41, 3.51, 36.72], [-2.87, 2.35, 33.88], [-2.87, 5.83, 33.88], [-1.77, 4.68, 31.02], [-4.63, 2.98, 30.99], [-3.14, 1.62, 27.97], [-2.27, 5.27, 27.57]], "relaxed_positions_A": [[-7.38, 3.47, 6.63], [-6.55, 0.0, 6.63], [-10.86, 6.94, 7.97], [-9.26, 3.47, 7.97], [-12.41, 3.47, 7.81], [-7.71, 6.94, 7.81], [-11.27, 2.18, 7.76], [-8.86, 1.29, 7.77], [-11.26, 4.76, 7.76], [-8.86, 5.65, 7.76], [-6.68, 6.94, 9.2], [-7.25, 3.47, 9.19], [-10.39, 6.94, 10.09], [-9.73, 3.47, 10.09], [-7.72, 3.47, 11.37], [-12.41, 0.0, 11.37], [-9.3, 6.94, 11.4], [-10.83, 3.47, 11.4], [-8.22, 5.64, 11.4], [-11.92, 4.78, 11.4], [-8.21, 1.3, 11.4], [-11.91, 2.17, 11.4], [-9.75, 3.47, 12.71], [-10.39, 0.0, 12.71], [-7.29, 3.47, 13.56], [-6.65, 6.95, 13.56], [-10.84, 0.0, 14.87], [-9.29, 3.47, 14.87], [-12.39, 3.47, 14.87], [-7.74, 0.0, 14.87], [-11.29, 2.16, 14.87], [-8.84, 1.31, 14.87], [-11.29, 4.78, 14.87], [-8.84, 5.64, 14.87], [-6.65, 0.0, 16.18], [-7.29, 3.47, 16.18], [-10.39, 0.0, 17.03], [-9.75, 3.47, 17.03], [-7.74, 3.47, 18.34], [-12.39, 0.0, 18.34], [-9.29, 0.0, 18.34], [-10.84, 3.47, 18.34], [-8.2, 5.64, 18.34], [-11.94, 4.78, 18.34], [-8.2, 1.31, 18.34], [-11.94, 2.16, 18.34], [-9.75, 3.47, 19.65], [-10.39, 0.0, 19.65], [-7.29, 3.47, 20.51], [-6.65, 6.95, 20.51], [-10.85, 0.01, 21.81], [-9.3, 3.48, 21.82], [-12.36, 3.49, 21.78], [-7.76, -0.0, 21.79], [-11.27, 2.18, 21.82], [-8.84, 1.32, 21.84], [-11.27, 4.8, 21.81], [-8.86, 5.65, 21.81], [-6.67, 6.9, 23.11], [-7.28, 3.53, 23.13], [-10.49, 0.06, 23.98], [-9.74, 3.48, 24.03], [-7.89, 3.68, 25.19], [-12.34, 0.13, 25.19], [-9.24, 0.39, 25.19], [-10.86, 3.66, 25.37], [-8.22, 5.83, 25.44], [-11.92, 4.98, 25.56], [-7.87, 1.49, 25.29], [-12.09, 2.35, 25.48], [-9.63, 3.63, 26.75], [-10.51, 0.54, 26.59], [-1.19, 3.47, 6.63], [-0.35, 0.0, 6.63], [-4.67, 6.94, 7.97], [-3.07, 3.47, 7.97], [-6.22, 3.47, 7.81], [-1.52, 6.94, 7.81], [-5.07, 2.18, 7.76], [-2.67, 1.29, 7.77], [-5.07, 4.76, 7.76], [-2.66, 5.65, 7.76], [-0.48, 6.94, 9.2], [-1.06, 3.47, 9.19], [-4.2, 6.94, 10.09], [-3.54, 3.47, 10.09], [-1.52, 3.47, 11.37], [-6.21, 0.0, 11.37], [-3.11, 6.94, 11.4], [-4.63, 3.47, 11.4], [-2.02, 5.64, 11.4], [-5.72, 4.78, 11.4], [-2.02, 1.3, 11.4], [-5.72, 2.17, 11.4], [-3.55, 3.47, 12.71], [-4.19, 0.0, 12.71], [-1.1, 3.47, 13.56], [-0.45, 6.95, 13.56], [-4.65, 0.0, 14.87], [-3.1, 3.47, 14.87], [-6.19, 3.47, 14.87], [-1.55, 0.0, 14.87], [-5.1, 2.16, 14.87], [-2.64, 1.31, 14.87], [-5.1, 4.78, 14.87], [-2.64, 5.64, 14.87], [-0.45, 0.0, 16.18], [-1.1, 3.47, 16.18], [-4.19, 0.0, 17.03], [-3.55, 3.47, 17.03], [-1.55, 3.47, 18.34], [-6.19, 0.0, 18.34], [-3.1, 0.0, 18.34], [-4.65, 3.47, 18.34], [-2.0, 5.64, 18.34], [-5.74, 4.78, 18.34], [-2.0, 1.31, 18.34], [-5.74, 2.16, 18.34], [-3.55, 3.47, 19.65], [-4.19, 0.0, 19.65], [-1.1, 3.47, 20.51], [-0.45, 6.95, 20.51], [-4.65, 6.93, 21.82], [-3.12, 3.47, 21.85], [-6.19, 3.48, 21.81], [-1.58, 0.0, 21.79], [-5.11, 2.16, 21.88], [-2.68, 1.3, 21.84], [-5.08, 4.77, 21.82], [-2.67, 5.64, 21.82], [-0.52, 6.95, 23.14], [-1.12, 3.48, 23.07], [-4.28, 6.85, 24.06], [-3.51, 3.46, 24.11], [-1.51, 3.38, 25.11], [-6.18, 6.82, 25.18], [-3.06, 6.76, 25.31], [-4.57, 3.26, 25.5], [-1.78, 5.54, 25.51], [-5.89, 4.56, 25.58], [-2.02, 1.27, 25.56], [-5.25, 1.76, 26.15], [-3.25, 3.58, 26.81], [-3.92, 6.37, 26.86], [-13.58, 3.47, 6.63], [-12.74, 0.0, 6.63], [-17.06, 6.94, 7.97], [-15.46, 3.47, 7.97], [-0.02, 3.47, 7.81], [-13.91, 6.94, 7.81], [-17.46, 2.18, 7.76], [-15.06, 1.29, 7.77], [-17.46, 4.76, 7.76], [-15.05, 5.65, 7.76], [-12.87, 6.94, 9.2], [-13.45, 3.47, 9.19], [-16.59, 6.94, 10.09], [-15.93, 3.47, 10.09], [-13.91, 3.47, 11.37], [-0.02, 0.0, 11.37], [-15.5, 6.94, 11.4], [-17.02, 3.47, 11.4], [-14.41, 5.64, 11.4], [-18.11, 4.78, 11.4], [-14.41, 1.3, 11.4], [-18.11, 2.17, 11.4], [-15.94, 3.47, 12.71], [-16.58, 0.0, 12.71], [-13.48, 3.47, 13.56], [-12.84, 6.95, 13.56], [-17.04, 0.0, 14.87], [-15.49, 3.47, 14.87], [0.0, 3.47, 14.87], [-13.94, 0.0, 14.87], [-17.49, 2.16, 14.87], [-15.03, 1.31, 14.87], [-17.49, 4.78, 14.87], [-15.03, 5.64, 14.87], [-12.84, 0.0, 16.18], [-13.48, 3.47, 16.18], [-16.58, 0.0, 17.03], [-15.94, 3.47, 17.03], [-13.94, 3.47, 18.34], [0.0, 0.0, 18.34], [-15.49, 0.0, 18.34], [-17.04, 3.47, 18.34], [-14.39, 5.64, 18.34], [-18.13, 4.78, 18.34], [-14.39, 1.31, 18.34], [-18.13, 2.16, 18.34], [-15.94, 3.47, 19.65], [-16.58, 0.0, 19.65], [-13.48, 3.47, 20.51], [-12.84, 6.95, 20.51], [-17.04, 6.94, 21.81], [-15.48, 3.48, 21.78], [-18.57, 3.47, 21.78], [-13.97, 0.01, 21.79], [-17.49, 2.16, 21.81], [-15.06, 1.31, 21.8], [-17.48, 4.78, 21.82], [-15.06, 5.65, 21.81], [-12.93, 0.03, 23.15], [-13.44, 3.51, 23.1], [-16.64, 6.91, 24.02], [-15.85, 3.4, 23.94], [-13.97, 3.46, 25.14], [0.04, 6.92, 25.19], [-15.52, 6.91, 25.34], [-17.0, 3.39, 25.23], [-14.43, 5.54, 25.59], [-17.97, 4.78, 25.33], [-14.38, 1.29, 25.58], [-18.18, 2.14, 25.21], [-15.85, 3.29, 26.6], [-16.62, 0.13, 26.8], [-5.85, 4.51, 39.49], [-5.85, 1.04, 39.48], [-4.3, -0.12, 36.74], [-7.39, 5.67, 36.76], [-5.85, 4.51, 33.92], [-5.85, 1.03, 33.92], [-4.28, 6.8, 31.16], [-7.46, 5.46, 31.01], [-5.29, 4.82, 28.05], [-6.17, 1.34, 28.06], [-8.95, -0.12, 39.49], [-8.95, 3.35, 39.48], [-7.4, 2.2, 36.74], [-10.49, 1.04, 36.76], [-8.95, -0.12, 33.92], [-8.95, 3.35, 33.92], [-7.34, 2.01, 31.07], [-10.41, 0.71, 30.89], [-8.97, 6.18, 27.83], [-8.62, 3.04, 28.43], [-15.14, 4.51, 39.49], [-15.14, 1.04, 39.48], [-13.59, -0.12, 36.74], [-16.68, 5.67, 36.76], [-15.14, 4.51, 33.92], [-15.14, 1.03, 33.92], [-13.72, 0.2, 30.99], [-16.64, 5.28, 31.15], [-15.3, 5.14, 27.97], [-15.3, 1.68, 27.74], [-12.05, 2.19, 39.49], [-12.04, 5.67, 39.48], [-10.49, 4.51, 36.74], [-13.59, 3.35, 36.76], [-12.05, 2.19, 33.92], [-12.05, 5.66, 33.92], [-10.55, 4.25, 31.2], [-13.77, 3.64, 30.81], [-11.64, 2.17, 27.96], [-12.14, 5.65, 28.66], [-18.24, -0.12, 39.49], [-18.24, 3.35, 39.48], [-16.69, 2.2, 36.74], [-1.2, 1.04, 36.76], [-18.24, -0.12, 33.92], [-18.24, 3.35, 33.92], [-16.66, 1.86, 31.05], [-1.36, 1.49, 31.15], [-18.1, 0.14, 28.85], [-18.29, 3.46, 28.65], [-2.75, 2.19, 39.49], [-2.75, 5.67, 39.48], [-1.2, 4.51, 36.74], [-4.3, 3.35, 36.76], [-2.75, 2.19, 33.92], [-2.75, 5.66, 33.92], [-1.33, 4.83, 31.04], [-4.24, 3.25, 31.01], [-2.88, 1.52, 27.91], [-2.17, 5.16, 27.61]], "largest_force_eV_per_A": 0.053}, "notes_on_the_results": {"warnings": ["The Fermi level has reached r²SCAN's own conduction band, whose carriers hold it back, so the barriers are less sure. The edges are read just behind the relaxed atoms."]}, "run_times": ["structure search with the learned potential PET-MAD and D3 (276 atoms): 703 s on 16 vCPUs (Intel Xeon).", "r²SCAN+rVV10 potentials and edges of a bulk crystal in our DFT code (12 atoms): 6 s on 16 vCPUs (AMD EPYC).", "HSE06 band edges of a bulk crystal in our DFT code (12 atoms): 53 s on 16 vCPUs (AMD EPYC).", "r²SCAN+rVV10 relaxation of a slab in our DFT code, 4 runs (216 to 276 atoms): 1,748 to 13,610 s each on 16 vCPUs (AMD EPYC).", "r²SCAN+rVV10 single point of a slab in our DFT code (276 atoms): 5,471 s on 60 vCPUs (Intel Xeon).", "r²SCAN+rVV10 single point of a slab in our DFT code (216 atoms): 2,842 s on 16 vCPUs (AMD EPYC).", "r²SCAN+rVV10 relaxation of a slab in our DFT code (60 atoms): 148 s on 16 vCPUs (AMD EPYC).", "r²SCAN+rVV10 single point of a slab in our DFT code (60 atoms): 168 s on 16 vCPUs (AMD EPYC)."]}